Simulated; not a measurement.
{"material": "P6₃/mmc MoS₂(0001) on R-3m KNdS₂(0001)", "family": "junctions of semiconductors and insulators", "design": {"substrate": "KNdS2", "film": "MoS2", "fit": 1}, "method": "One abrupt interface between two stoichiometric slabs in vacuum, at 0 K, with the film strained to the substrate. Indices are on the axes of each space group's standard setting. Each crystal was relaxed beforehand in r²SCAN+rVV10 in VASP. The learned potential PET-MAD ranked its faces and endings, and with D3 chose the arrangement, and but for magnetic metals and some other magnets set the film's thinning and inner displacements and each slab's far face, which DFT holds as they are. r²SCAN+rVV10 in our DFT code (PAW, 480 eV, dipole correction) relaxed up to 6 Å on each side of the interface, and the same atoms of each slab alone, for up to three pairs of endings. The values are those of the pair with the highest work of separation less the cost of its two cuts, which is the potential's less what the bare slabs gain in DFT. Band edges are those of the unstrained bulk crystals in HSE06, plus any spin–orbit shift from r²SCAN in VASP, lined up by the atoms' potentials in each slab's middle, and followed to the interface along any field there.", "check_against_measurements": {"summary": "The valence offsets were compared with published measurements on 103 pairs, whatever face was measured, and the conduction offsets on 40, many of them derived from measured gaps. They were 0.91 and 0.93 eV off (root mean square). Half of the valence offsets were within 0.38 eV, but 19 missed by over 1 eV, and the worst by 3.9 eV. Sorted afterwards, those with a face that is said to be made neutral by a partly filled plane, or with a warning of a field, did no better than predicting no change, and those with a gap of over 6 eV were about 1.2 eV off. The work and the dipole are unchecked. About a fifth of the library was added after this comparison: most of its magnets, ordered alloys and semimetals, every crystal of over 24 atoms, and those with Pr, Nd or a noble gas.", "properties": {"valence offset": {"bar": "missed, with a mean error in a change of 0.92 eV, against a bar of 0.35 and 1.76 for predicting no change", "least_change_taken_as_resolved": "0.95 eV"}, "conduction offset": {"bar": "missed, with a mean error in a change of 0.70 eV, against a bar of 0.35 and 1.42 for predicting no change", "least_change_taken_as_resolved": "0.95 eV"}}}, "warnings": ["The 4f electrons of Nd are held in the core, as for a trivalent atom, by pslibrary's PAW files with an added f projector that was set by agreement with VASP.", "In real KNdS₂, 4f levels can lie inside this gap, which may then be narrower, and neither code has them.", "Nothing tests how far the two crystals would react in time, or whether this interface could be grown. Other faces, endings or oxygen contents can give very different values."], "caution": "Some of these results are doubtful; see the notes after them.", "substrate": {"formula": "KNdS2", "space_group": "R-3m", "lattice_lengths_A": [4.172, 4.172, 21.868], "face": "(0001)", "cells_in_the_ending": 2, "outer_planes_before_relaxing": "K, S₂ at 2.1 Å", "on_the_relaxed_bare_face": "each element's outermost atom lies at a depth of 0.0 Å for K, 1.8 Å for S and 3.3 Å for Nd", "hse06_gap_eV": 3.07, "r2scan_rvv10_gap_without_spin_orbit_coupling_eV": 2.53, "spin_orbit_coupling_included": true, "bare_ionisation_energy_eV": 2.76, "bare_electron_affinity_eV": -0.31}, "film": {"formula": "MoS2", "space_group": "P6_3/mmc", "lattice_lengths_A": [3.175, 3.175, 12.402], "face": "(0001)", "cells_in_the_ending": 1, "outer_planes_before_relaxing": "S, Mo at 1.6 Å", "on_the_relaxed_bare_face": "each element's outermost atom lies at a depth of 0.0 Å for S and 1.6 Å for Mo", "note": "The lattice lengths are the unstrained crystal's, and the bare levels the strained film's.", "hse06_gap_eV": 1.45, "r2scan_rvv10_gap_without_spin_orbit_coupling_eV": 1.01, "spin_orbit_coupling_included": true, "bare_ionisation_energy_eV": 5.7, "bare_electron_affinity_eV": 4.25}, "fit": "7 cells of MoS₂(0001) on 4 of KNdS₂(0001), with [41-50] along [1-210], in 60.3 Å² and 132 atoms; the film is strained by −0.7% and −0.7% in the plane and +0.9% along its normal", "values": {"valence_offset_eV": -0.86, "conduction_offset_eV": -2.48, "work_of_separation_J_per_m2": 0.25, "shortest_distance_across_A": 3.26, "interface_dipole_eV": 2.08, "alignment": "staggered (type II), with the lower conduction edge in MoS₂ and the higher valence edge in KNdS₂"}, "standard_errors": {}, "definitions": {"valence_offset_eV": "The film's valence edge less the substrate's.", "conduction_offset_eV": "The film's conduction edge less the substrate's.", "work_of_separation_J_per_m2": "The energy to part the interface into two relaxed slabs, with the film still strained.", "shortest_distance_across_A": "The shortest distance between an atom of the substrate and one of the film.", "interface_dipole_eV": "How far joining raises the film's levels against the substrate's, from where a common vacuum level puts them."}, "search": ["the learned potential PET-MAD, with D3's dispersion, relaxed 32 placings, and has a work of separation of 0.52 J/m² for this one", "KNdS₂(0001) is made neutral by a partly filled outer plane, and ends, before relaxing and in 2 cells of its face, in K, S₂ at 2.1 Å", "MoS₂ ends, before relaxing and in one cell of its face, in S, Mo at 1.6 Å", "the potential has no spin, and was given La in place of Nd"], "other_endings": [], "bonding": "shortest distance across 3.26 Å (S–K, the film's atom first); contacts within 1.17 times their covalent radii and 0.7 Å of both atoms' shortest: S–K 6.6 per nm² at 3.26–3.35 Å", "structure": {"cell_A": [[-8.344, 0.0, 0.0], [4.172, -7.226, 0.0], [0.0, 0.0, 60.48]], "symbols": "K S S Nd Nd S S K K S S Nd Nd S S K K S S Nd Nd S S K K S S Nd Nd S S K K S S Nd Nd S S K K S S Nd Nd S S K S Mo S S Mo S S Mo S S Mo S S Mo S S Mo S S Mo S S Mo S S Mo S S Mo S S Mo S S Mo S S Mo S S Mo S S Mo S S Mo S S Mo S S Mo S S Mo S S Mo S S Mo S S Mo S S Mo S S Mo S S Mo S S Mo S S Mo S S Mo S", "substrate_atoms": 48, "positions_from_the_learned_potential_A": [[-2.12, -3.63, 7.26], [-4.16, -4.81, 9.1], [-0.03, -4.83, 9.03], [0.01, -2.4, 10.61], [-2.1, -6.03, 10.69], [-2.06, -3.6, 12.24], [2.06, -3.63, 12.24], [0.0, -4.82, 14.32], [-4.17, -4.82, 14.32], [-2.09, -6.02, 16.42], [0.0, -2.41, 16.42], [2.09, -3.61, 17.96], [-2.09, -3.61, 17.96], [0.0, -4.82, 19.5], [-4.17, -4.82, 19.5], [0.0, -2.41, 21.6], [-2.09, -6.02, 21.6], [-2.11, -3.62, 23.61], [-6.24, -3.59, 23.63], [-4.19, -4.82, 25.29], [0.01, -4.81, 25.2], [-0.03, -2.42, 26.72], [-2.06, -6.0, 26.8], [-2.07, -3.56, 28.7], [-4.2, -0.02, 7.26], [-6.24, -1.19, 9.1], [-2.11, -1.22, 9.03], [2.1, -6.01, 10.61], [-4.19, -2.42, 10.69], [0.02, -7.21, 12.24], [-0.02, -0.01, 12.24], [-2.09, -1.2, 14.32], [-6.26, -1.2, 14.32], [-4.17, -2.41, 16.42], [2.09, -6.02, 16.42], [-0.0, -0.0, 17.96], [-4.17, -0.0, 17.96], [-2.09, -1.2, 19.5], [-6.26, -1.2, 19.5], [2.09, -6.02, 21.6], [-4.17, -2.41, 21.6], [-4.2, -0.01, 23.61], [-4.15, -7.21, 23.62], [-6.28, -1.21, 25.29], [-2.08, -1.19, 25.19], [2.06, -6.03, 26.72], [-4.15, -2.38, 26.79], [0.05, -7.19, 28.71], [3.3, -6.85, 53.22], [1.51, -6.5, 51.66], [3.3, -6.85, 50.1], [1.51, -6.51, 47.05], [3.3, -6.85, 45.49], [1.51, -6.51, 43.93], [3.3, -6.85, 40.79], [1.51, -6.51, 39.23], [3.3, -6.85, 37.67], [1.52, -6.51, 34.65], [3.31, -6.86, 33.09], [1.53, -6.51, 31.54], [-2.06, -5.81, 53.22], [-3.85, -5.47, 51.66], [-2.07, -5.81, 50.1], [-3.85, -5.47, 47.05], [-2.07, -5.82, 45.49], [-3.85, -5.48, 43.93], [-2.06, -5.82, 40.79], [-3.85, -5.47, 39.23], [-2.06, -5.82, 37.67], [-3.85, -5.48, 34.65], [-2.06, -5.83, 33.1], [-3.84, -5.48, 31.53], [-4.45, -3.75, 53.22], [-6.24, -3.41, 51.66], [-4.45, -3.75, 50.1], [-6.24, -3.41, 47.05], [-4.45, -3.75, 45.49], [-6.24, -3.41, 43.93], [-4.45, -3.75, 40.79], [-6.24, -3.41, 39.23], [-4.45, -3.75, 37.67], [-6.23, -3.41, 34.65], [-4.45, -3.76, 33.09], [-6.23, -3.42, 31.53], [0.92, -4.78, 53.22], [-0.87, -4.44, 51.66], [0.91, -4.78, 50.1], [-0.87, -4.44, 47.05], [0.91, -4.79, 45.49], [-0.87, -4.44, 43.93], [0.92, -4.79, 40.79], [-0.87, -4.44, 39.23], [0.92, -4.78, 37.67], [-0.86, -4.45, 34.65], [0.93, -4.79, 33.09], [-0.86, -4.46, 31.55], [-1.47, -2.72, 53.22], [-3.26, -2.37, 51.66], [-1.47, -2.72, 50.1], [-3.26, -2.38, 47.05], [-1.47, -2.72, 45.49], [-3.26, -2.38, 43.93], [-1.47, -2.72, 40.79], [-3.26, -2.38, 39.23], [-1.47, -2.72, 37.67], [-3.25, -2.38, 34.65], [-1.46, -2.72, 33.09], [-3.26, -2.38, 31.54], [-3.85, -0.65, 53.22], [-5.64, -0.31, 51.66], [-3.85, -0.65, 50.1], [-5.64, -0.31, 47.05], [-3.85, -0.66, 45.49], [-5.64, -0.31, 43.93], [-3.85, -0.66, 40.79], [-5.64, -0.31, 39.23], [-3.85, -0.66, 37.67], [-5.64, -0.32, 34.65], [-3.85, -0.66, 33.1], [-5.65, -0.32, 31.54], [-6.83, -1.68, 53.22], [-0.28, -1.34, 51.66], [-6.83, -1.68, 50.1], [-0.28, -1.34, 47.05], [-6.83, -1.69, 45.49], [-0.28, -1.35, 43.93], [-6.83, -1.69, 40.79], [-0.28, -1.34, 39.23], [-6.83, -1.69, 37.67], [-0.27, -1.35, 34.65], [-6.83, -1.7, 33.09], [-0.27, -1.35, 31.53]], "relaxed_positions_A": [[-2.12, -3.63, 7.26], [-4.16, -4.81, 9.1], [-0.03, -4.83, 9.03], [0.01, -2.4, 10.61], [-2.1, -6.03, 10.69], [-2.06, -3.6, 12.24], [2.06, -3.63, 12.24], [0.0, -4.82, 14.32], [-4.17, -4.82, 14.32], [-2.09, -6.02, 16.42], [0.0, -2.41, 16.42], [2.09, -3.61, 17.96], [-2.09, -3.61, 17.96], [0.0, -4.82, 19.5], [-4.17, -4.82, 19.5], [0.0, -2.41, 21.6], [-2.09, -6.02, 21.6], [-2.11, -3.62, 23.69], [-6.24, -3.6, 23.71], [-4.19, -4.82, 25.29], [0.01, -4.81, 25.22], [-0.03, -2.42, 26.74], [-2.06, -6.0, 26.79], [-2.08, -3.58, 28.63], [-4.2, -0.02, 7.26], [-6.24, -1.19, 9.1], [-2.11, -1.22, 9.03], [2.1, -6.01, 10.61], [-4.19, -2.42, 10.69], [0.02, -7.21, 12.24], [-0.02, -0.01, 12.24], [-2.09, -1.2, 14.32], [-6.26, -1.2, 14.32], [-4.17, -2.41, 16.42], [2.09, -6.02, 16.42], [0.0, 0.0, 17.96], [-4.17, 0.0, 17.96], [-2.09, -1.2, 19.5], [-6.26, -1.2, 19.5], [2.09, -6.02, 21.6], [-4.17, -2.41, 21.6], [-4.2, -0.01, 23.69], [-4.15, -7.21, 23.71], [-6.28, -1.21, 25.29], [-2.07, -1.19, 25.21], [2.06, -6.03, 26.74], [-4.15, -2.39, 26.79], [0.04, -7.21, 28.63], [3.31, -6.85, 53.31], [1.52, -6.51, 51.75], [3.31, -6.85, 50.19], [1.52, -6.51, 47.13], [3.31, -6.86, 45.57], [1.52, -6.51, 44.01], [3.31, -6.86, 40.88], [1.52, -6.51, 39.31], [3.31, -6.85, 37.75], [1.52, -6.51, 34.65], [3.31, -6.86, 33.08], [1.52, -6.51, 31.53], [-2.06, -5.82, 53.31], [-3.84, -5.48, 51.75], [-2.06, -5.82, 50.19], [-3.85, -5.48, 47.13], [-2.06, -5.82, 45.57], [-3.85, -5.48, 44.01], [-2.06, -5.82, 40.88], [-3.84, -5.48, 39.31], [-2.06, -5.82, 37.75], [-3.85, -5.48, 34.65], [-2.06, -5.82, 33.09], [-3.85, -5.48, 31.52], [-4.44, -3.75, 53.31], [-6.23, -3.41, 51.75], [-4.44, -3.75, 50.19], [-6.23, -3.41, 47.13], [-4.44, -3.76, 45.57], [-6.23, -3.42, 44.01], [-4.44, -3.76, 40.88], [-6.23, -3.41, 39.31], [-4.44, -3.76, 37.75], [-6.23, -3.41, 34.65], [-4.45, -3.76, 33.08], [-6.23, -3.42, 31.52], [0.92, -4.79, 53.31], [-0.86, -4.44, 51.75], [0.92, -4.79, 50.19], [-0.87, -4.45, 47.13], [0.92, -4.79, 45.57], [-0.87, -4.45, 44.01], [0.92, -4.79, 40.88], [-0.86, -4.45, 39.31], [0.92, -4.79, 37.75], [-0.87, -4.44, 34.65], [0.93, -4.79, 33.08], [-0.86, -4.46, 31.53], [-1.46, -2.72, 53.31], [-3.25, -2.38, 51.75], [-1.46, -2.72, 50.19], [-3.25, -2.38, 47.13], [-1.46, -2.73, 45.57], [-3.25, -2.38, 44.01], [-1.46, -2.73, 40.88], [-3.25, -2.38, 39.31], [-1.46, -2.73, 37.75], [-3.25, -2.38, 34.64], [-1.46, -2.72, 33.08], [-3.26, -2.38, 31.52], [-3.84, -0.66, 53.31], [-5.63, -0.31, 51.75], [-3.85, -0.66, 50.19], [-5.63, -0.32, 47.13], [-3.85, -0.66, 45.57], [-5.63, -0.32, 44.01], [-3.84, -0.66, 40.88], [-5.63, -0.32, 39.31], [-3.84, -0.66, 37.75], [-5.64, -0.32, 34.65], [-3.85, -0.66, 33.09], [-5.65, -0.32, 31.53], [-6.82, -1.69, 53.31], [-0.27, -1.35, 51.75], [-6.83, -1.69, 50.19], [-0.27, -1.35, 47.13], [-6.83, -1.69, 45.57], [-0.27, -1.35, 44.01], [-6.82, -1.69, 40.88], [-0.27, -1.35, 39.31], [-6.82, -1.69, 37.75], [-0.27, -1.35, 34.65], [-6.83, -1.7, 33.08], [-0.27, -1.35, 31.51]], "largest_force_eV_per_A": 0.013}, "notes_on_the_results": {"warnings": ["KNdS₂'s bare levels, and so the dipole, are those of its partly filled plane, and may be far from a real surface's. So may the line-up, where the crystals hardly bond.", "The joined cell has next to no gap in r²SCAN, so the offsets depend on how the states there are filled."]}, "run_times": ["structure search with the learned potential PET-MAD and D3 (132 atoms): 113 s on 16 vCPUs (AMD EPYC).", "r²SCAN+rVV10 potentials and edges of a bulk crystal in our DFT code, 2 runs (4 to 6 atoms): 5 to 8 s each on 16 vCPUs (Intel Xeon).", "HSE06 band edges of a bulk crystal in our DFT code (4 atoms): 13 s on 16 vCPUs (AMD EPYC).", "HSE06 band edges of a bulk crystal in our DFT code (6 atoms): 6 s on 16 vCPUs (AMD EPYC).", "r²SCAN+rVV10 relaxation of a slab in our DFT code, 3 runs (48 to 132 atoms): 24 to 406 s each on 16 vCPUs (AMD EPYC).", "r²SCAN+rVV10 single point of a slab in our DFT code, 3 runs (48 to 132 atoms): 41 to 454 s each on 16 vCPUs (AMD EPYC, Intel Xeon)."]}